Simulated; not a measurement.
{"subject": "Diffusion of Mg along the Σ5 (001) twist boundary of Al (fcc)", "series": ["Solutes and the host's own atoms diffusing along the Σ5 (001) twist boundary of Al (fcc), in which the moving element changes", "Diffusion of Mg along grain boundaries of Al (fcc), in which the boundary changes", "Diffusion of Mg along the Σ5 (001) twist boundary of metals, in which the host changes"], "method": "Plane-wave PAW r²SCAN, at a cutoff of 300 eV, with no spin–orbit coupling, zero-point energy, tunnelling or entropy. The periodic cell has 150 sites and one defect, 8.9 Å from its images. Its size is fixed, as are the atoms at its second boundary, 16.3 Å away on one side and 14.2 Å on the other side. The perfect crystal's cell has 108 sites, and meshes that are about as dense. A learned potential proposed the defect's forms and the hops between them, some of several atoms at once, within about 4.5 Å of the boundary. An optimiser of ours then relaxed on r²SCAN's forces the forms that might be lowest, and the forms and saddles of the lowest routes, aiming at 0.03 eV/Å, on 5 k-points and with a Gaussian smearing of 0.25 eV. Those runs had no spin. It passed by those of the host's hops that the potential, corrected by the case's DFT results, put about 0.3 eV or more under their route's top. Hops in which atoms pass from site to site in a ring round the cell were left out. Each relaxed hop was traced from end to end, in steps that move no atom by more than about 1 Å, so a short one may have no points but its ends and its top. No frequencies were calculated. Each energy is a single point on 24 k-points, with a search for lower electronic states, extrapolated from a smearing of 0.15 eV. There the program solves a few k-points and interpolates to the rest, and the search's trials take a coarser mesh. The other methods are such single points on r²SCAN's deciding structures, on 24 k-points, scaled to their own volume of Al: PBEsol (300 eV, lengths × 1.0048) and RPBE (300 eV, lengths × 1.0177). Lengths, charges and moments are r²SCAN's. A route is a chain of hops that carries Mg on without end, at least partly along the named direction, and its migration barrier is its highest point over that defect's lowest form. A guest and its vacancy or extra atom travel together, within about half the cell's width, so routes on which they part are left out. Each activation energy counts from the lowest state in its own cell, so where the boundary binds the mover it can have a higher one than the crystal and still carry more. An activation energy adds the cost of forming that defect from the lowest state of Mg in the same cell, with the host's atoms taken from or given to the perfect crystal.", "known_errors": "In random cases without a gap, a second search, twice as hard and on another potential, changed the easiest direction's value by 0.03 eV on average (2% of the mean value), and by over 0.1 eV in 4 of 32, and the other direction's by 0.02 eV on average (1% of the mean value), and by over 0.1 eV in 3 of 32. In tests, mostly of metals' grain boundaries, a new search in a cell of about twice the area changed the easiest direction's value by 0.15 eV on average (8% of the mean value), and by over 0.1 eV in 7 of 12, and the other direction's by 0.13 eV on average (6% of the mean value), and by over 0.1 eV in 3 of 11. One ordered boundary or interface at 0 K isn't a real one, which is more disordered and has many routes.", "lab_check": "This sort missed its lab check, of activation energies in metals. Differences between guests in one metal were off by 0.41 eV, or 148% of their measured size. Differences between metals' self-diffusion were off by 0.50 eV, or 54% of their measured size. Most guests' measurements are of the triple product, which includes segregation, and were compared with the route's top over the guest in the perfect crystal. The median of three of our higher-energy boundaries stood for a polycrystal. Each was taken in its easiest direction, though a real polycrystal needs the harder ones too.", "clean_boundary": {"method": "r²SCAN", "crystal": "fcc", "sigma": 5, "disorientation_deg": 36.87, "energy_J_m2": 0.483, "excess_volume_A": 0.28, "work_of_separation_J_m2": 1.65, "roomiest_hole_radius_A": 2.11, "roomiest_hole_radius_in_the_bulk_A": 2.0, "repeat_in_coincidence_cells": 1, "found_by": "A search of 1,815 trials on interatomic potentials, ranked by the learned PET-MAD, varied the grains' slide, the boundary's number of atoms and its repeat, at the crystal's composition. r²SCAN relaxed the lowest candidates, and this is the lowest of those that ended soundly, or the simplest that ties with it."}, "doubts": ["Some of these results are doubtful; see the notes after them."], "in_the_perfect_crystal": [{"defect": "Mg on a site", "searched": {"PET-MAD": {"starts": 5, "forms": 1}, "r²SCAN": {"forms": 1}}, "forms": [{"form": "A", "Mg": {"neighbours_A": {"Al": [2.85, 2.85, 2.85, 2.85, 2.85, 2.86, 2.86, 2.86, 2.86, 2.86, 2.86, 2.86]}, "next_atom_beyond_those_A": 3.99, "Voronoi_volume_A3": 16.5, "from_the_nearest_Al_site_A": 0.0}, "over_the_lowest_form_eV": {"r²SCAN": 0.0}}], "lowest_form_over_the_lowest_state_of_Mg_here_eV": {"r²SCAN": 0.0, "PBEsol": 0.0, "RPBE": 0.0}}, {"defect": "Mg in place of Al, with one Al vacancy", "searched": {"PET-MAD": {"starts": 20, "forms": 7, "paths": 21}, "r²SCAN": {"forms": 7, "paths": 2, "further_tops_looked_at": 7}}, "forms": [{"form": "A", "Mg": {"neighbours_A": {"Al": [2.85, 2.85, 2.85, 2.85, 2.86, 2.86, 2.86, 2.86, 2.86, 2.86, 2.87, 2.89]}, "next_atom_beyond_those_A": 3.98, "Voronoi_volume_A3": 16.5, "from_the_nearest_Al_site_A": 0.02}, "emptiest_Al_site_before_it_was_emptied": {"neighbours_A": {"Al": [2.82, 2.82, 2.82, 2.82, 2.82, 2.82, 2.82, 2.82, 2.82, 2.82, 2.82, 2.82]}, "next_atom_beyond_those_A": 3.99, "Voronoi_volume_A3": 15.9}, "nearest_atom_to_that_site_now_A": 2.74, "Mg_to_that_A": 5.63, "over_the_lowest_form_eV": {"r²SCAN": 0.0}}, {"form": "B", "Mg": {"neighbours_A": {"Al": [2.85, 2.85, 2.85, 2.85, 2.85, 2.86, 2.86, 2.86, 2.86, 2.86, 2.86, 2.86]}, "next_atom_beyond_those_A": 3.98, "Voronoi_volume_A3": 16.5, "from_the_nearest_Al_site_A": 0.01}, "emptiest_Al_site_before_it_was_emptied": {"neighbours_A": {"Al": [2.82, 2.82, 2.82, 2.82, 2.82, 2.82, 2.82, 2.82, 2.82, 2.82, 2.82, 2.82]}, "next_atom_beyond_those_A": 3.99, "Voronoi_volume_A3": 15.9}, "nearest_atom_to_that_site_now_A": 2.78, "Mg_to_that_A": 3.99, "over_the_lowest_form_eV": {"r²SCAN": 0.01}}, {"form": "C", "Mg": {"neighbours_A": {"Al": [2.81, 2.81, 2.82, 2.82, 2.84, 2.85, 2.9, 2.9, 2.9, 2.91, 2.94]}, "next_atom_beyond_those_A": 3.84, "Voronoi_volume_A3": 18.0, "from_the_nearest_Al_site_A": 0.12}, "emptiest_Al_site_before_it_was_emptied": {"neighbours_A": {"Al": [2.82, 2.82, 2.82, 2.82, 2.82, 2.82, 2.82, 2.82, 2.82, 2.82, 2.82, 2.82]}, "next_atom_beyond_those_A": 3.99, "Voronoi_volume_A3": 15.9}, "nearest_atom_to_that_site_now_A": 2.7, "Mg_to_that_A": 2.7, "over_the_lowest_form_eV": {"r²SCAN": 0.02}}, {"form": "D", "Mg": {"neighbours_A": {"Al": [2.85, 2.85, 2.85, 2.86, 2.86, 2.86, 2.86, 2.86, 2.86, 2.86, 2.86, 2.86]}, "next_atom_beyond_those_A": 3.99, "Voronoi_volume_A3": 16.5, "from_the_nearest_Al_site_A": 0.0}, "emptiest_Al_site_before_it_was_emptied": {"neighbours_A": {"Al": [2.82, 2.82, 2.82, 2.82, 2.82, 2.82, 2.82, 2.82, 2.82, 2.82, 2.82, 2.82]}, "next_atom_beyond_those_A": 3.99, "Voronoi_volume_A3": 15.9}, "nearest_atom_to_that_site_now_A": 2.78, "Mg_to_that_A": 6.31, "over_the_lowest_form_eV": {"r²SCAN": 0.04}}], "lowest_form_over_the_lowest_state_of_Mg_here_eV": {"r²SCAN": 0.72, "PBEsol": 0.75, "RPBE": 0.63}, "main_hops": [{"hop": 1, "between_forms": ["C", "C"], "atoms_that_move_A": [["Mg", 2.58]], "Mg_at_the_top": {"neighbours_A": {"Al": [2.65, 2.66, 2.66, 2.66, 3.09, 3.09, 3.09, 3.09]}, "next_atom_beyond_those_A": 3.68, "Voronoi_volume_A3": 20.6}, "top_over_its_two_ends_eV": {"r²SCAN": [0.61, 0.61]}, "top_over_the_lowest_form_eV": {"r²SCAN": 0.63}}, {"hop": 2, "between_forms": ["C", "B"], "atoms_that_move_A": [["Al", 2.71]], "Al_at_the_top": {"neighbours_A": {"Al": [2.58, 2.58, 2.6, 2.6, 3.02, 3.05, 3.1], "Mg": [3.04]}, "next_atom_beyond_those_A": 3.67, "Voronoi_volume_A3": 20.0}, "top_over_its_two_ends_eV": {"r²SCAN": [0.7, 0.71]}, "top_over_the_lowest_form_eV": {"r²SCAN": 0.72}}], "lowest_route_in_any_direction": {"hops_in_a_repeat": 7, "repeat_A": 2.83, "highest_hop": 2, "migration_barrier_eV": {"r²SCAN": 0.72, "PBEsol": 0.58, "RPBE": 0.55}}}, {"defect": "Mg as an interstitial, or on a site beside an interstitial Al atom", "not_calculated": "The learned potential put this defect's forms, and any routes that it found, over 1 eV above another's."}], "at_the_boundary": [{"defect": "Mg on a site", "searched": {"PET-MAD": {"starts": 36, "forms": 20}, "r²SCAN": {"forms": 3}}, "forms": [{"form": "A", "Mg": {"height_A": 0.92, "neighbours_A": {"Al": [2.92, 2.92, 2.92, 2.93, 2.93, 2.94, 2.94, 2.96, 2.97, 2.97, 2.98, 2.98]}, "next_atom_beyond_those_A": 3.95, "Voronoi_volume_A3": 18.5, "from_the_nearest_Al_site_A": 0.01}, "over_the_lowest_form_eV": {"r²SCAN": 0.0}}], "lowest_form_over_the_lowest_state_of_Mg_here_eV": {"r²SCAN": 0.0, "PBEsol": 0.0, "RPBE": 0.0}}, {"defect": "Mg in place of Al, with one Al vacancy", "searched": {"PET-MAD": {"starts": 292, "forms": 277, "paths": 627}, "r²SCAN": {"forms": 40, "paths": 20, "further_tops_looked_at": 30}}, "forms": [{"form": "A", "Mg": {"height_A": 0.52, "neighbours_A": {"Al": [2.85, 2.86, 2.91, 2.94, 3.0, 3.07, 3.11, 3.22, 3.24, 3.27, 3.37, 3.54]}, "next_atom_beyond_those_A": 3.86, "Voronoi_volume_A3": 21.7, "from_the_nearest_Al_site_A": 0.76}, "emptiest_Al_site_before_it_was_emptied": {"height_A": 1.22, "neighbours_A": {"Al": [2.61, 2.76, 2.78, 2.78, 2.78, 2.79, 2.79, 2.83, 2.88, 2.92]}, "next_atom_beyond_those_A": 3.61, "Voronoi_volume_A3": 16.9}, "nearest_atom_to_that_site_now_A": 1.86, "Mg_to_that_A": 1.86, "over_the_lowest_form_eV": {"r²SCAN": 0.0}}, {"form": "B", "Mg": {"height_A": 0.55, "neighbours_A": {"Al": [2.86, 2.87, 2.89, 2.95, 3.01, 3.07, 3.09, 3.19, 3.23, 3.35, 3.36]}, "next_atom_beyond_those_A": 3.64, "Voronoi_volume_A3": 21.9, "from_the_nearest_Al_site_A": 0.72}, "emptiest_Al_site_before_it_was_emptied": {"height_A": 1.22, "neighbours_A": {"Al": [2.62, 2.76, 2.78, 2.78, 2.78, 2.79, 2.8, 2.83, 2.88, 2.89]}, "next_atom_beyond_those_A": 3.64, "Voronoi_volume_A3": 16.9}, "nearest_atom_to_that_site_now_A": 1.9, "Mg_to_that_A": 1.9, "over_the_lowest_form_eV": {"r²SCAN": 0.03}}, {"form": "C", "Mg": {"height_A": 0.97, "neighbours_A": {"Al": [2.88, 2.89, 2.92, 2.93, 2.93, 2.94, 2.97, 2.98, 2.99, 2.99, 3.08, 3.16]}, "next_atom_beyond_those_A": 3.72, "Voronoi_volume_A3": 19.0, "from_the_nearest_Al_site_A": 0.07}, "emptiest_Al_site_before_it_was_emptied": {"height_A": 1.22, "neighbours_A": {"Al": [2.61, 2.76, 2.78, 2.78, 2.79, 2.79, 2.79, 2.82, 2.88, 2.92]}, "next_atom_beyond_those_A": 3.58, "Voronoi_volume_A3": 16.9}, "nearest_atom_to_that_site_now_A": 1.76, "Mg_to_that_A": 2.84, "host_atoms_well_off_their_sites": 1, "over_the_lowest_form_eV": {"r²SCAN": 0.06}}, {"form": "D", "Mg": {"height_A": 1.01, "neighbours_A": {"Al": [2.72, 2.78, 2.88, 2.91, 2.94, 2.98, 2.99, 3.08, 3.09, 3.1, 3.34]}, "next_atom_beyond_those_A": 3.47, "Voronoi_volume_A3": 19.5, "from_the_nearest_Al_site_A": 0.52}, "emptiest_Al_site_before_it_was_emptied": {"height_A": 1.22, "neighbours_A": {"Al": [2.61, 2.76, 2.78, 2.78, 2.78, 2.79, 2.79, 2.83, 2.88, 2.92]}, "next_atom_beyond_those_A": 3.61, "Voronoi_volume_A3": 16.9}, "nearest_atom_to_that_site_now_A": 1.62, "Mg_to_that_A": 2.5, "host_atoms_well_off_their_sites": 1, "over_the_lowest_form_eV": {"r²SCAN": 0.13}}, {"form": "E", "Mg": {"height_A": 1.02, "neighbours_A": {"Al": [2.7, 2.77, 2.87, 2.9, 2.95, 2.97, 3.01, 3.08, 3.09, 3.09]}, "next_atom_beyond_those_A": 3.42, "Voronoi_volume_A3": 19.6, "from_the_nearest_Al_site_A": 0.51}, "emptiest_Al_site_before_it_was_emptied": {"height_A": 1.21, "neighbours_A": {"Al": [2.62, 2.77, 2.78, 2.79, 2.79, 2.79, 2.8, 2.83, 2.89, 2.89]}, "next_atom_beyond_those_A": 3.58, "Voronoi_volume_A3": 17.0}, "nearest_atom_to_that_site_now_A": 1.65, "Mg_to_that_A": 2.5, "host_atoms_well_off_their_sites": 1, "over_the_lowest_form_eV": {"r²SCAN": 0.23}}, {"form": "F", "Mg": {"height_A": 1.02, "neighbours_A": {"Al": [2.71, 2.75, 2.85, 2.87, 2.94, 3.0, 3.05, 3.1, 3.11, 3.12, 3.38]}, "next_atom_beyond_those_A": 3.47, "Voronoi_volume_A3": 19.6, "from_the_nearest_Al_site_A": 0.5}, "emptiest_Al_site_before_it_was_emptied": {"height_A": 1.21, "neighbours_A": {"Al": [2.62, 2.76, 2.78, 2.78, 2.79, 2.79, 2.8, 2.83, 2.88, 2.92]}, "next_atom_beyond_those_A": 3.56, "Voronoi_volume_A3": 17.0}, "nearest_atom_to_that_site_now_A": 2.26, "Mg_to_that_A": 2.53, "over_the_lowest_form_eV": {"r²SCAN": 0.25}}, {"form": "G", "Mg": {"height_A": 1.02, "neighbours_A": {"Al": [2.7, 2.76, 2.86, 2.91, 2.92, 2.99, 3.02, 3.1, 3.1, 3.1, 3.39]}, "next_atom_beyond_those_A": 3.47, "Voronoi_volume_A3": 19.6, "from_the_nearest_Al_site_A": 0.48}, "emptiest_Al_site_before_it_was_emptied": {"height_A": 1.22, "neighbours_A": {"Al": [2.62, 2.76, 2.78, 2.78, 2.78, 2.79, 2.8, 2.83, 2.88, 2.89]}, "next_atom_beyond_those_A": 3.64, "Voronoi_volume_A3": 16.9}, "nearest_atom_to_that_site_now_A": 2.33, "Mg_to_that_A": 2.55, "over_the_lowest_form_eV": {"r²SCAN": 0.27}}, {"form": "H", "Mg": {"height_A": 1.04, "neighbours_A": {"Al": [2.71, 2.82, 2.84, 2.85, 2.88, 2.88, 2.89, 2.89, 2.93, 3.03]}, "next_atom_beyond_those_A": 3.44, "Voronoi_volume_A3": 18.3, "from_the_nearest_Al_site_A": 0.32}, "emptiest_Al_site_before_it_was_emptied": {"height_A": 1.21, "neighbours_A": {"Al": [2.62, 2.77, 2.78, 2.79, 2.79, 2.79, 2.8, 2.83, 2.89, 2.9]}, "next_atom_beyond_those_A": 3.56, "Voronoi_volume_A3": 17.0}, "nearest_atom_to_that_site_now_A": 2.29, "Mg_to_that_A": 3.35, "over_the_lowest_form_eV": {"r²SCAN": 0.46}}], "lowest_form_over_the_lowest_state_of_Mg_here_eV": {"r²SCAN": 0.44, "PBEsol": 0.42, "RPBE": 0.38}, "main_hops": [{"hop": 1, "between_forms": ["H", "one that isn't listed"], "atoms_that_move_A": [["Al", 2.28]], "Al_at_the_top": {"height_A": 1.03, "neighbours_A": {"Al": [2.63, 2.66, 2.71, 2.79, 2.92, 2.93, 3.19, 3.25, 3.25, 3.3], "Mg": [3.14]}, "next_atom_beyond_those_A": 3.33, "Voronoi_volume_A3": 19.0}, "top_over_the_lowest_form_eV": {"r²SCAN": 0.5}}, {"hop": 2, "between_forms": ["one that isn't listed", "one that isn't listed"], "atoms_that_move_A": [["Al", 2.04], ["Al", 1.33]], "Al_at_the_top": {"height_A": 0.19, "neighbours_A": {"Al": [2.77, 2.79, 2.84, 2.89, 2.9, 3.04, 3.16, 3.46, 3.47], "Mg": [2.85]}, "next_atom_beyond_those_A": 3.59, "Voronoi_volume_A3": 20.4}, "top_over_the_lowest_form_eV": {"r²SCAN": 0.5}}, {"hop": 3, "between_forms": ["one that isn't listed", "E"], "atoms_that_move_A": [["Al", 1.58], ["Al", 1.2], ["Al", 1.19]], "Al_at_the_top": {"height_A": 0.99, "neighbours_A": {"Al": [2.6, 2.6, 2.72, 2.73, 2.83, 2.85, 2.86]}, "next_atom_beyond_those_A": 3.26, "Voronoi_volume_A3": 17.9}, "top_over_the_lowest_form_eV": {"r²SCAN": 0.5}}, {"hop": 4, "between_forms": ["one that isn't listed", "F"], "atoms_that_move_A": [["Al", 2.03], ["Al", 1.33]], "Al_at_the_top": {"height_A": 0.19, "neighbours_A": {"Al": [2.77, 2.78, 2.83, 2.91, 2.92, 3.0, 3.15, 3.44, 3.47], "Mg": [2.86]}, "next_atom_beyond_those_A": 3.61, "Voronoi_volume_A3": 20.3}, "top_over_the_lowest_form_eV": {"r²SCAN": 0.53}}, {"hop": 5, "between_forms": ["one that isn't listed", "one that isn't listed"], "atoms_that_move_A": [["Al", 2.2], ["Al", 1.62], ["Al", 1.43]], "Al_at_the_top": {"height_A": 0.04, "neighbours_A": {"Al": [2.78, 2.79, 2.79, 2.89, 2.93, 2.96, 3.02, 3.04]}, "next_atom_beyond_those_A": 3.43, "Voronoi_volume_A3": 20.4}, "top_over_the_lowest_form_eV": {"r²SCAN": 0.53}}, {"hop": 6, "between_forms": ["F", "G"], "atoms_that_move_A": [["Mg", 2.29], ["Al", 0.92], ["Al", 0.88]], "Mg_at_the_top": {"height_A": 0.98, "neighbours_A": {"Al": [2.7, 2.7, 2.7, 2.71, 3.11, 3.12, 3.14, 3.15]}, "next_atom_beyond_those_A": 3.69, "Voronoi_volume_A3": 21.5}, "top_over_its_two_ends_eV": {"r²SCAN": [0.31, 0.29]}, "top_over_the_lowest_form_eV": {"r²SCAN": 0.56}}, {"hop": 7, "between_forms": ["H", "G"], "atoms_that_move_A": [["Al", 2.01]], "Al_at_the_top": {"height_A": 0.21, "neighbours_A": {"Al": [2.77, 2.78, 2.84, 2.91, 2.92, 3.05, 3.16, 3.43, 3.44], "Mg": [2.84]}, "next_atom_beyond_those_A": 3.57, "Voronoi_volume_A3": 20.4}, "top_over_its_two_ends_eV": {"r²SCAN": [0.1, 0.29]}, "top_over_the_lowest_form_eV": {"r²SCAN": 0.56}}, {"hop": 8, "between_forms": ["E", "D"], "atoms_that_move_A": [["Mg", 2.22], ["Al", 1.29], ["Al", 1.26], ["Al", 0.85], ["Al", 0.84]], "Mg_at_the_top": {"height_A": 1.01, "neighbours_A": {"Al": [2.7, 2.7, 2.72, 2.73, 3.08, 3.14, 3.15, 3.15, 3.18, 3.21]}, "next_atom_beyond_those_A": 3.66, "Voronoi_volume_A3": 19.8}, "top_over_its_two_ends_eV": {"r²SCAN": [0.35, 0.45]}, "top_over_the_lowest_form_eV": {"r²SCAN": 0.57}}], "lowest_route_along_[310]": {"hops_in_a_repeat": 13, "repeat_A": {"[310]": 6.32, "[-130]": 0.0}, "highest_hop": 8, "migration_barrier_eV": {"r²SCAN": 0.57, "PBEsol": 0.49, "RPBE": 0.47}}, "lowest_route_along_[-130]": {"hops_in_a_repeat": 12, "repeat_A": {"[310]": 0.0, "[-130]": 6.32}, "highest_hop": 7, "migration_barrier_eV": {"r²SCAN": 0.56, "PBEsol": 0.54, "RPBE": 0.5}}}, {"defect": "Mg as an interstitial, or on a site beside an interstitial Al atom", "searched": {"PET-MAD": {"starts": 258, "forms": 221, "paths": 1270}, "r²SCAN": {"forms": 29, "paths": 16, "further_tops_looked_at": 41}}, "forms": [{"form": "A", "Mg": {"height_A": 1.0, "neighbours_A": {"Al": [2.94, 2.94, 2.94, 2.95, 2.96, 2.97, 2.98, 2.98, 2.98, 2.99, 2.99, 2.99]}, "next_atom_beyond_those_A": 3.86, "Voronoi_volume_A3": 19.2, "from_the_nearest_Al_site_A": 0.08}, "Al_atom_farthest_off_a_site": {"height_A": 0.98, "neighbours_A": {"Al": [2.57, 2.58, 2.59, 2.7, 2.71, 2.76, 2.77, 2.88, 2.9]}, "next_atom_beyond_those_A": 3.38, "Voronoi_volume_A3": 16.0, "from_the_nearest_Al_site_A": 1.29}, "Mg_to_that_A": 5.03, "host_atoms_well_off_their_sites": 6, "over_the_lowest_form_eV": {"r²SCAN": 0.0}}, {"form": "B", "Mg": {"height_A": 0.99, "neighbours_A": {"Al": [2.95, 2.95, 2.95, 2.95, 2.96, 2.96, 2.98, 2.98, 2.98, 2.99, 2.99, 2.99]}, "next_atom_beyond_those_A": 3.85, "Voronoi_volume_A3": 19.2, "from_the_nearest_Al_site_A": 0.08}, "Al_atom_farthest_off_a_site": {"height_A": 0.98, "neighbours_A": {"Al": [2.57, 2.58, 2.59, 2.7, 2.7, 2.76, 2.77, 2.89, 2.9]}, "next_atom_beyond_those_A": 3.37, "Voronoi_volume_A3": 16.0, "from_the_nearest_Al_site_A": 1.3}, "Mg_to_that_A": 5.03, "host_atoms_well_off_their_sites": 6, "over_the_lowest_form_eV": {"r²SCAN": 0.0}}, {"form": "C", "Mg": {"height_A": 0.99, "neighbours_A": {"Al": [2.95, 2.95, 2.95, 2.95, 2.97, 2.97, 2.97, 2.97, 2.98, 2.98, 2.99, 2.99]}, "next_atom_beyond_those_A": 3.86, "Voronoi_volume_A3": 19.2, "from_the_nearest_Al_site_A": 0.07}, "Al_atom_farthest_off_a_site": {"height_A": 0.99, "neighbours_A": {"Al": [2.57, 2.59, 2.59, 2.7, 2.71, 2.75, 2.75, 2.88, 2.89]}, "next_atom_beyond_those_A": 3.42, "Voronoi_volume_A3": 16.0, "from_the_nearest_Al_site_A": 1.3}, "Mg_to_that_A": 5.02, "host_atoms_well_off_their_sites": 6, "over_the_lowest_form_eV": {"r²SCAN": 0.0}}, {"form": "D", "Mg": {"height_A": 0.77, "neighbours_A": {"Al": [2.72, 2.73, 2.74, 2.79, 2.85, 2.86, 2.87, 2.89, 2.89, 2.93, 2.97]}, "next_atom_beyond_those_A": 3.7, "Voronoi_volume_A3": 17.0, "from_the_nearest_Al_site_A": 1.2}, "Al_atom_farthest_off_a_site": {"height_A": 0.98, "neighbours_A": {"Al": [2.57, 2.58, 2.58, 2.63, 2.65, 2.73, 2.76, 2.89, 2.91]}, "next_atom_beyond_those_A": 3.48, "Voronoi_volume_A3": 15.7, "from_the_nearest_Al_site_A": 1.39}, "Mg_to_that_A": 5.15, "host_atoms_well_off_their_sites": 5, "over_the_lowest_form_eV": {"r²SCAN": 0.39}}, {"form": "E", "Mg": {"height_A": 1.22, "neighbours_A": {"Al": [2.59, 2.66, 2.68, 2.71, 2.75, 2.76, 2.98, 3.01, 3.13]}, "next_atom_beyond_those_A": 3.3, "Voronoi_volume_A3": 17.1, "from_the_nearest_Al_site_A": 0.73}, "Al_atom_farthest_off_a_site": {"height_A": 0.68, "neighbours_A": {"Al": [2.53, 2.6, 2.6, 2.67, 2.69, 2.76, 2.82, 3.16, 3.22, 3.27], "Mg": [2.59]}, "next_atom_beyond_those_A": 3.92, "Voronoi_volume_A3": 15.5, "from_the_nearest_Al_site_A": 1.5}, "Mg_to_that_A": 2.59, "host_atoms_well_off_their_sites": 2, "over_the_lowest_form_eV": {"r²SCAN": 0.7}}], "lowest_form_over_the_lowest_state_of_Mg_here_eV": {"r²SCAN": 1.1, "PBEsol": 0.9, "RPBE": 0.86}, "main_hops": [{"hop": 1, "between_forms": ["one that isn't listed", "one that isn't listed"], "atoms_that_move_A": [["Al", 2.47], ["Mg", 2.15], ["Al", 1.55], ["Al", 1.52]], "Mg_at_the_top": {"height_A": 1.06, "neighbours_A": {"Al": [2.63, 2.66, 2.69, 2.72, 2.77, 2.89, 2.93, 3.01, 3.1, 3.28]}, "next_atom_beyond_those_A": 3.58, "Voronoi_volume_A3": 17.6}, "top_over_the_lowest_form_eV": {"r²SCAN": 0.73}}, {"hop": 2, "between_forms": ["E", "one that isn't listed"], "atoms_that_move_A": [["Al", 1.89], ["Mg", 1.64], ["Al", 1.18], ["Al", 1.04]], "Mg_at_the_top": {"height_A": 1.19, "neighbours_A": {"Al": [2.65, 2.67, 2.75, 2.76, 2.78, 2.79, 2.84, 2.91, 2.99, 3.19]}, "next_atom_beyond_those_A": 3.45, "Voronoi_volume_A3": 17.1}, "top_over_the_lowest_form_eV": {"r²SCAN": 0.75}}, {"hop": 3, "between_forms": ["one that isn't listed", "one that isn't listed"], "atoms_that_move_A": [["Mg", 1.38], ["Al", 1.16], ["Al", 1.06]], "Mg_at_the_top": {"height_A": 0.93, "neighbours_A": {"Al": [2.62, 2.66, 2.69, 2.72, 2.77, 2.89, 2.93, 3.01, 3.13, 3.29]}, "next_atom_beyond_those_A": 3.58, "Voronoi_volume_A3": 17.6}, "top_over_the_lowest_form_eV": {"r²SCAN": 0.75}}, {"hop": 4, "between_forms": ["E", "D"], "atoms_that_move_A": [["Al", 1.83], ["Mg", 1.74], ["Al", 1.54]], "Mg_at_the_top": {"height_A": 1.0, "neighbours_A": {"Al": [2.58, 2.61, 2.67, 2.67, 2.71, 2.98, 3.02, 3.03, 3.03, 3.12]}, "next_atom_beyond_those_A": 3.53, "Voronoi_volume_A3": 17.4}, "top_over_its_two_ends_eV": {"r²SCAN": [0.05, 0.36]}, "top_over_the_lowest_form_eV": {"r²SCAN": 0.76}}], "lowest_route_along_[310]": {"hops_in_a_repeat": 16, "repeat_A": {"[310]": 6.32, "[-130]": 6.32}, "highest_hop": 4, "migration_barrier_eV": {"r²SCAN": 0.76, "PBEsol": 0.67, "RPBE": 0.68}}, "lowest_route_along_[-130]": {"hops_in_a_repeat": 16, "repeat_A": {"[310]": 6.32, "[-130]": 6.32}, "highest_hop": 4, "migration_barrier_eV": {"r²SCAN": 0.76, "PBEsol": 0.67, "RPBE": 0.68}}}], "result": {"in the perfect crystal": {"carried_in_r²SCAN_by": "Mg in place of Al, with one Al vacancy", "activation_energy_eV": {"r²SCAN": 1.44, "PBEsol": 1.33, "RPBE": 1.18}}, "along [310]": {"carried_in_r²SCAN_by": "Mg in place of Al, with one Al vacancy", "activation_energy_eV": {"r²SCAN": 1.01, "PBEsol": 0.91, "RPBE": 0.85}}, "along [-130]": {"carried_in_r²SCAN_by": "Mg in place of Al, with one Al vacancy", "activation_energy_eV": {"r²SCAN": 1.0, "PBEsol": 0.96, "RPBE": 0.88}}, "segregation_energy_eV_negative_if_bound": {"r²SCAN": -0.24, "PBEsol": -0.21, "RPBE": -0.21}, "easiest_top_over_the_lowest_state_in_the_perfect_crystal_eV": {"r²SCAN": 0.76, "PBEsol": 0.7, "RPBE": 0.64}, "easiest_direction_less_the_perfect_crystal_eV": {"r²SCAN": -0.44, "PBEsol": -0.41, "RPBE": -0.33}, "agreement": "The methods agree on the sign. In r²SCAN, PBEsol and RPBE the activation energy is lower along the boundary. They span 0.11 eV, or 25% of the largest.", "with_the_segregation_energy_counted": {"about": "That difference plus the segregation energy is the change in the activation energy of the flux of Mg, while it's dilute and in equilibrium with the perfect crystal. A strongly bound one soon fills its sites, and then gains less.", "easiest_direction_less_the_perfect_crystal_eV": {"r²SCAN": -0.69, "PBEsol": -0.62, "RPBE": -0.55}, "agreement": "The methods agree on the sign. In r²SCAN, PBEsol and RPBE that flux has a lower activation energy along the boundary. They span 0.14 eV, or 20% of the largest."}, "log10_rates": {"about": "The common logarithm of (kT/h) exp(−E/kT), per second, with that activation energy as E. The prefactor is assumed, and entropies and correlation are left out, so it may be off by a few powers of ten.", "at_100_C": {"easiest direction": {"r²SCAN": -0.6, "PBEsol": 0.6, "RPBE": 1.4, "spread": 2.0}, "perfect crystal": {"r²SCAN": -6.6, "PBEsol": -5.1, "RPBE": -3.0, "spread": 3.6}}, "at_400_C": {"easiest direction": {"r²SCAN": 5.7, "PBEsol": 6.3, "RPBE": 6.8, "spread": 1.1}, "perfect crystal": {"r²SCAN": 2.4, "PBEsol": 3.2, "RPBE": 4.3, "spread": 1.9}}}}, "structures": {"of": "Mg in place of Al, with one Al vacancy, at the boundary, relaxed in r²SCAN", "cell_A": [[6.3161, 6.3161, 0.0], [-6.3161, 6.3161, 0.0], [0.5753, -1.768, 30.5268]], "boundary_at_z_A": 15.26, "symbols": "Al Al Al Al Al Al Al Al Al Al Al Al Al Al Al Al Al Al Al Al Al Al Al Al Al Al Al Al Al Al Al Al Al Al Al Al Al Al Al Al Al Al Al Al Al Al Al Al Al Al Al Al Al Al Al Al Al Al Al Al Al Al Al Al Al Al Al Al Al Al Al Al Al Al Al Al Al Al Al Al Al Al Al Al Al Al Al Al Al Al Al Al Al Al Al Al Al Al Al Al Al Al Al Al Al Al Al Al Al Al Al Al Al Al Al Al Al Al Al Al Al Al Al Al Al Al Al Al Al Al Al Al Al Al Al Al Al Al Al Al Al Al Al Al Al Al Al Al Mg", "lowest_form_A": [[0.3, 0.97, 0.21], [5.33, 3.44, 0.22], [4.14, 6.01, 0.22], [2.87, 2.16, 0.22], [6.62, 2.32, 28.31], [2.77, 1.04, 28.31], [1.58, -1.52, 28.32], [4.05, 3.51, 28.32], [5.33, -0.23, 28.62], [2.16, 2.95, 30.45], [0.3, 7.29, 0.21], [5.33, 9.76, 0.22], [4.14, 12.32, 0.22], [2.87, 8.47, 0.22], [6.62, 8.64, 28.31], [2.77, 7.36, 28.31], [1.58, 4.8, 28.32], [4.05, 9.82, 28.32], [5.33, 6.08, 28.62], [2.16, 9.26, 30.45], [0.96, 2.84, 2.13], [6.04, 5.34, 2.13], [2.22, 0.26, 2.13], [3.46, 4.08, 2.14], [4.75, 1.55, 2.22], [2.86, 2.16, 4.15], [5.39, 3.44, 4.15], [4.14, 5.96, 4.15], [0.35, 0.91, 4.15], [1.6, 4.7, 4.16], [4.78, 1.52, 6.16], [3.51, 4.05, 6.16], [0.98, 2.79, 6.16], [2.25, 0.26, 6.16], [6.04, 5.32, 6.16], [5.43, 3.4, 8.15], [4.16, -0.38, 8.16], [2.9, 2.14, 8.15], [0.37, 0.88, 8.16], [1.63, 4.67, 8.15], [4.81, 1.5, 10.16], [6.06, 5.29, 10.16], [2.27, 0.25, 10.17], [1.02, 2.75, 10.15], [3.56, 4.03, 10.16], [1.68, 4.63, 12.12], [2.96, 2.14, 12.18], [4.18, -0.38, 12.14], [5.42, 3.36, 12.24], [0.36, 0.89, 12.19], [2.22, 0.19, 14.04], [1.25, 2.86, 14.17], [6.05, 5.24, 14.1], [4.81, 1.44, 14.26], [1.39, 4.91, 16.3], [2.77, 1.14, 16.42], [5.22, -0.2, 16.46], [6.47, 2.3, 16.49], [3.36, -0.82, 18.38], [0.88, 0.41, 18.38], [2.15, 3.01, 18.34], [5.9, 4.23, 18.33], [4.62, 1.74, 18.4], [5.28, -0.19, 20.38], [4.03, 3.61, 20.37], [6.55, 2.33, 20.38], [2.76, 1.07, 20.38], [1.51, 4.86, 20.39], [4.66, 1.69, 22.38], [3.4, -0.84, 22.39], [5.93, 4.21, 22.38], [0.87, 0.42, 22.39], [2.15, 2.95, 22.39], [5.31, -0.22, 24.39], [4.06, 3.57, 24.39], [2.78, 1.03, 24.39], [6.56, 2.31, 24.39], [1.52, 4.84, 24.39], [2.16, 2.93, 26.32], [0.87, 0.39, 26.4], [4.7, 1.64, 26.4], [5.95, 4.22, 26.41], [3.45, -0.86, 26.41], [0.97, 9.16, 2.14], [6.04, 11.65, 2.13], [2.22, 6.58, 2.14], [3.46, 10.4, 2.14], [4.75, 7.87, 2.22], [2.86, 8.48, 4.15], [5.39, 9.76, 4.15], [4.14, 12.27, 4.15], [0.35, 7.23, 4.15], [1.6, 11.01, 4.15], [4.78, 7.84, 6.16], [3.51, 10.36, 6.16], [0.98, 9.1, 6.16], [2.25, 6.58, 6.16], [6.04, 11.64, 6.16], [5.42, 9.72, 8.15], [4.16, 5.93, 8.15], [2.89, 8.46, 8.16], [0.37, 7.19, 8.15], [1.63, 10.98, 8.16], [4.8, 7.8, 10.17], [6.07, 11.59, 10.17], [2.27, 6.56, 10.15], [1.0, 9.07, 10.17], [3.55, 10.34, 10.16], [1.63, 10.95, 12.09], [2.95, 8.42, 12.16], [4.19, 5.89, 12.19], [5.46, 9.69, 12.18], [0.39, 7.17, 12.18], [3.51, 10.39, 14.04], [2.33, 6.39, 14.08], [1.1, 9.04, 14.11], [6.08, 11.56, 14.1], [4.83, 7.91, 14.34], [1.55, 11.13, 16.21], [2.74, 7.46, 16.42], [5.3, 6.19, 16.47], [4.07, 9.88, 16.51], [6.52, 8.64, 16.51], [3.37, 5.48, 18.32], [0.86, 6.75, 18.39], [2.11, 9.3, 18.39], [5.93, 10.55, 18.42], [4.63, 8.01, 18.47], [5.29, 6.11, 20.38], [4.02, 9.92, 20.4], [6.57, 8.64, 20.38], [2.75, 7.38, 20.38], [1.49, 11.16, 20.38], [4.66, 8.0, 22.38], [3.4, 5.48, 22.38], [5.94, 10.53, 22.38], [0.87, 6.74, 22.38], [2.14, 9.26, 22.38], [5.31, 6.1, 24.39], [4.06, 9.88, 24.39], [2.78, 7.35, 24.39], [6.56, 8.63, 24.39], [1.53, 11.16, 24.39], [2.17, 9.24, 26.32], [0.87, 6.71, 26.4], [4.7, 7.96, 26.4], [5.95, 10.53, 26.4], [3.45, 5.46, 26.41], [3.95, 3.76, 15.79]], "top_of_the_easiest_route_A": [[0.3, 0.97, 0.21], [5.33, 3.44, 0.22], [4.14, 6.01, 0.22], [2.87, 2.16, 0.22], [6.62, 2.32, 28.31], [2.77, 1.04, 28.31], [1.58, -1.52, 28.32], [4.05, 3.51, 28.32], [5.33, -0.23, 28.62], [2.16, 2.95, 30.45], [0.3, 7.29, 0.21], [5.33, 9.76, 0.22], [4.14, 12.32, 0.22], [2.87, 8.47, 0.22], [6.62, 8.64, 28.31], [2.77, 7.36, 28.31], [1.58, 4.8, 28.32], [4.05, 9.82, 28.32], [5.33, 6.08, 28.62], [2.16, 9.26, 30.45], [0.98, 2.88, 2.13], [6.06, 5.37, 2.13], [2.23, 0.3, 2.14], [3.48, 4.12, 2.13], [4.77, 1.59, 2.21], [2.89, 2.24, 4.15], [5.42, 3.52, 4.14], [4.17, 6.03, 4.15], [0.38, 0.99, 4.15], [1.64, 4.78, 4.15], [4.82, 1.64, 6.15], [3.56, 4.17, 6.15], [1.03, 2.91, 6.15], [2.3, 0.38, 6.15], [6.09, 5.44, 6.15], [5.48, 3.56, 8.14], [4.22, -0.22, 8.14], [2.95, 2.3, 8.14], [0.42, 1.04, 8.14], [1.69, 4.83, 8.15], [4.88, 1.71, 10.14], [6.14, 5.48, 10.14], [2.35, 0.44, 10.15], [1.08, 2.96, 10.14], [3.63, 4.22, 10.14], [1.76, 4.86, 12.09], [3.05, 2.34, 12.16], [4.22, -0.15, 12.18], [5.55, 3.62, 12.17], [0.49, 1.1, 12.14], [3.79, 4.41, 14.12], [2.49, 0.58, 15.05], [6.37, 5.62, 14.1], [4.88, 1.73, 14.22], [1.38, 4.81, 16.32], [4.96, -0.28, 16.35], [3.76, 3.14, 16.41], [6.45, 2.12, 16.45], [3.31, -0.98, 18.38], [0.82, 0.21, 18.37], [2.04, 2.76, 18.42], [5.83, 4.03, 18.36], [4.56, 1.5, 18.43], [5.24, -0.36, 20.4], [3.98, 3.44, 20.4], [6.49, 2.17, 20.39], [2.7, 0.91, 20.4], [1.46, 4.7, 20.4], [4.62, 1.57, 22.39], [3.37, -0.96, 22.39], [5.9, 4.09, 22.39], [0.84, 0.31, 22.4], [2.1, 2.83, 22.4], [5.29, -0.29, 24.4], [4.04, 3.48, 24.4], [2.75, 0.96, 24.4], [6.54, 2.24, 24.4], [1.5, 4.77, 24.39], [2.15, 2.89, 26.33], [0.86, 0.35, 26.41], [4.68, 1.6, 26.41], [5.94, 4.18, 26.41], [3.44, -0.9, 26.41], [0.98, 9.2, 2.13], [6.06, 11.69, 2.13], [2.23, 6.62, 2.13], [3.48, 10.44, 2.13], [4.77, 7.91, 2.21], [2.89, 8.56, 4.15], [5.42, 9.84, 4.14], [4.17, 12.35, 4.15], [0.38, 7.31, 4.14], [1.64, 11.09, 4.15], [4.82, 7.96, 6.15], [3.56, 10.48, 6.15], [1.03, 9.22, 6.15], [2.3, 6.7, 6.15], [6.09, 11.76, 6.15], [5.48, 9.89, 8.14], [4.22, 6.1, 8.14], [2.95, 8.62, 8.14], [0.43, 7.35, 8.15], [1.7, 11.15, 8.14], [4.88, 8.02, 10.15], [6.12, 11.8, 10.17], [2.35, 6.76, 10.15], [1.1, 9.28, 10.15], [3.62, 10.54, 10.15], [1.76, 11.21, 12.12], [3.01, 8.68, 12.17], [4.3, 6.18, 12.13], [5.5, 9.9, 12.19], [0.45, 7.41, 12.13], [3.56, 10.73, 14.16], [2.32, 6.72, 14.02], [1.14, 9.3, 14.12], [6.17, 11.83, 14.05], [4.79, 8.04, 14.33], [1.47, 10.97, 16.32], [2.72, 7.27, 16.52], [5.09, 5.82, 16.39], [4.04, 9.68, 16.51], [6.54, 8.33, 16.5], [3.3, 5.28, 18.38], [0.77, 6.58, 18.39], [2.06, 9.13, 18.41], [5.88, 10.39, 18.38], [4.62, 7.81, 18.45], [5.24, 5.95, 20.38], [3.98, 9.76, 20.38], [6.5, 8.49, 20.41], [2.71, 7.22, 20.38], [1.44, 11.01, 20.4], [4.62, 7.88, 22.38], [3.36, 5.36, 22.39], [5.9, 10.41, 22.39], [0.84, 6.63, 22.38], [2.11, 9.14, 22.39], [5.28, 6.02, 24.39], [4.03, 9.8, 24.4], [2.75, 7.27, 24.4], [6.54, 8.55, 24.4], [1.5, 11.08, 24.39], [2.15, 9.2, 26.33], [0.86, 6.68, 26.41], [4.68, 7.91, 26.41], [5.94, 10.5, 26.4], [3.44, 5.42, 26.4], [1.24, 2.98, 14.18]]}, "notes_on_the_results": {"doubts": ["For Mg in place of Al, with one Al vacancy, at the boundary: at its highest point along [-130] the two sides have sheared by 0.4 Å, which one defect couldn't do to a wide boundary, so that barrier may depend on the cell's width.", "For Mg as an interstitial, or on a site beside an interstitial Al atom, at the boundary: at its highest point in either direction the two sides have sheared by 0.4 Å, which one defect couldn't do to a wide boundary, so that barrier may depend on the cell's width."]}, "run_times": ["search for forms and paths on the learned potential PET-MAD, 26 runs (107 to 151 atoms): 2 to 4,137 s each on 8 vCPUs (AMD EPYC, Intel Xeon).", "search for forms and paths on the learned potential PET-MAD, 2 runs (149 to 151 atoms): 3,388 to 8,698 s each on 16 vCPUs (AMD EPYC).", "force constants on the learned potential PET-MAD, from which DFT's optimiser starts, 33 runs (149 to 151 atoms): 39 to 330 s each on 8 vCPUs (AMD EPYC, Intel Xeon).", "r²SCAN relaxations of forms, paths and saddles in the DFT code, 42 runs (149 to 151 atoms): 9 to 138 s each on one H100.", "r²SCAN single point, with a search for lower electronic states, in the DFT code, 32 runs (107 to 151 atoms): 13 to 26 s each on one H100.", "PBEsol stresses of the perfect crystal, for its lattice, in the DFT code (1 atoms): 4 s on 16 vCPUs (AMD EPYC).", "PBEsol single point, with a search for lower electronic states, in the DFT code, 15 runs (107 to 151 atoms): 11 to 29 s each on one H100.", "RPBE stresses of the perfect crystal, for its lattice, in the DFT code (1 atoms): 4 s on 16 vCPUs (AMD EPYC).", "RPBE single point, with a search for lower electronic states, in the DFT code, 15 runs (107 to 151 atoms): 11 to 28 s each on one H100.", "r²SCAN single point, with a search for lower electronic states, in the DFT code, 2 runs (108 to 150 atoms): 56 to 220 s each on 16 vCPUs (Intel Xeon).", "PBEsol single point, with a search for lower electronic states, in the DFT code (150 atoms): 93 s on 16 vCPUs (AMD EPYC).", "RPBE single point, with a search for lower electronic states, in the DFT code (150 atoms): 165 s on 16 vCPUs (Intel Xeon).", "r²SCAN relaxations of forms, paths and saddles in the DFT code, 6 runs (107 to 108 atoms): 61 to 227 s each on 8 vCPUs (AMD EPYC, Intel Xeon).", "r²SCAN single point, with a search for lower electronic states, in the DFT code (108 atoms): 95 s on 8 vCPUs (AMD EPYC).", "PBEsol single point, with a search for lower electronic states, in the DFT code (108 atoms): 39 s on 8 vCPUs (AMD EPYC).", "RPBE single point, with a search for lower electronic states, in the DFT code (108 atoms): 50 s on 8 vCPUs (AMD EPYC)."]}